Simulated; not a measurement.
{"formula": "TaNb3(PO4)6", "space_group": "R3", "property": "magnetic ground state among collinear orders", "method": {"name": "r²SCAN", "program": "dft", "known_error": "On insulators without a U in our tests, it told rightly whether a magnet has a net moment or is an antiferromagnet in 124 of 135, missed measured ordered moments by 0.4 μB on average, and gave an order to 9 of 22 that really have none. Its competing phases and elements may have used one too. Put on one zero, their energies agreed within 0.13 meV per atom in nine of ten, but about one magnetic run in fifty ended in another state."}, "notes": ["The moments are spins alone, and a site's is that within a sphere whose radius is about 0.4 of its atom's shortest bond. That holds only a third to three quarters of a 4d or 5d ion's spin.", "A label such as Nb1 counts that element's sites, in the structure's order.", "The values with spin–orbit coupling rest on a further run, with no atom moved and the spins started along c. All the others leave it out."], "caution": "Some of these results are doubtful; see the notes after them.", "values": {"magnetic_order": "ferromagnetic", "kind_of_order_is_decided_in_this_method": true, "net_moment_μB_per_formula_unit": 2.0, "magnetisation_T": 0.048, "site_moments_μB": {"Nb1": 0.44, "Nb2": 0.38, "Nb3": 0.18}, "with_spin_orbit": {"sizes_of_spin_moments_μB": {"Nb": {"from": 0.18, "to": 0.43}}, "net_spin_moment_μB_per_formula_unit": 1.99}, "without_it_on_the_same_k_points": {"sizes_of_spin_moments_μB": {"Nb": {"from": 0.18, "to": 0.44}}, "net_spin_moment_μB_per_formula_unit": 2.0}, "list_of_orders": [{"order": "parallel spins", "energy_meV_per_magnetic_atom": 0}, {"order": "spins opposed in none of the Nb1–Nb2 pairs at 5.20 Å and all of the Nb2–Nb3 pairs at 5.67 Å", "energy_meV_per_magnetic_atom": 2.5}, {"order": "spins opposed in 1/3 of the Nb1–Nb2 pairs at 5.20 Å and 1/3 of the Nb2–Nb3 pairs at 5.67 Å", "energy_meV_per_magnetic_atom": 4.8}]}, "structure": {"cell": {"a": 8.785, "c": 21.978}, "sites": [["Ta", "3a", 0, 0, -0.0007], ["Nb", "3a", 0, 0, 0.2169], ["Nb", "3a", 0, 0, 0.4982], ["Nb", "3a", 0, 0, 0.7158], ["P", "9b", -0.0011, 0.2838, 0.1084], ["P", "9b", 0.0038, 0.7177, 0.6067], ["O", "9b", 0.0235, 0.1972, 0.7659], ["O", "9b", 0.0184, 0.19, 0.0522], ["O", "9b", 0.0311, 0.8264, 0.2675], ["O", "9b", 0.0364, 0.8306, 0.5503], ["O", "9b", 0.1573, 0.6821, 0.3299], ["O", "9b", 0.1645, 0.6931, 0.6159], ["O", "9b", 0.1651, 0.4626, 0.1135], ["O", "9b", 0.16, 0.4612, 0.8318]], "relaxed_in": "r²SCAN", "starting_structure": "a guess, made by putting other elements into another crystal's structure, and relaxing or resizing it with learned potentials"}, "ground_state": {"method": "r²SCAN", "program": "dft", "energy_above_hull_meV_per_atom": 0}, "notes_on_the_results": {"notes": ["By their coarse meshes of k-points, the list's energies can be several meV off.", "This is the lowest state found from 18 collinear starts. The list's distances and energies, per magnetic atom, are from rougher runs with fewer k-points, on the structure relaxed from parallel spins. The list leaves out further states, from +5.0 up. The atoms that count as magnetic here are 2/3 of the Nb.", "Without a U, the gap in r²SCAN of a compound with moments on an open d shell can be several times too narrow."]}}